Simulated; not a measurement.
{"title": "Diffusion of Y through Ta₄N₅, as an interstitial", "series": ["Guests in Ta₄N₅, between the sites", "Y in conducting nitrides, between the sites"], "method": "Plane-wave PAW DFT in our DFT code, in a neutral periodic cell of the ideal crystal, of fixed size, at 0 K, with no zero-point energy or spin–orbit coupling. The learned potentials PET-MAD-S 1.6 and PET-OMat-S 1.0 proposed starting structures, and give none of the values. r²SCAN relaxed them with quicker settings: a 2×2×2 k-mesh, a smearing of 0.2 eV, coarser grids, larger cores for a host's late metals, and plane waves that fade out around 390 eV. r²SCAN's energies are single points at those structures, on a 5×5×5 mesh (interpolated from a coarser one) with that cutoff at 510 eV and a search for lower electronic and magnetic states, and are extrapolated from a smearing of 0.1 eV to none. PBEsol, RPBE and optB86b-vdW gave single points on the coarse mesh, with spin only where r²SCAN has moments and with those structures stretched to each one's own lattice, and take r²SCAN's correction for the mesh. Tantalum has 13 valence electrons.", "search": "As the barrier was high, each potential first led a narrow search of its own. Since a low form had been set aside, a wider search let a displaced atom go about 6.2 Å from the guest, in place of 4.7. That one is kept, and with the quicker settings its highest saddle lay 0.03 eV lower in r²SCAN. In it the potential found 39 forms and tried 170 paths between them. Over all the searches, r²SCAN made 63 relaxations, screened the saddles that could matter by single points, and made 37 climbing-image elastic bands, from bent starts. No saddle's vibrations were calculated. The search lets the guest push out a host atom that stays near, but adds no other defect to the ideal crystal. This is diffusion through the perfect lattice, while in a real film grain boundaries are often much faster.", "definitions": "The migration barrier is the highest saddle of the lowest path found on which the guest can travel without end, over the defect's lowest form. The highest saddle over the guest's own element is the solution energy plus the barrier. The guest comes from hexagonal close-packed Y. A relaxation volume is by how much the defect would swell the crystal at a fixed shape (which the bulk modulus also assumes), and directions are on the conventional cell's three axes.", "known_errors": "Interstitials' barriers in compounds haven't been checked against measurements. In tests, a final mesh 1.6 times as dense moved 9 barriers by 0.01 eV on average (0.4% of their size, and 0.03 eV at most), and 21 vacancies' formation energies by 0.03 eV on average (1.4% of their size, and 0.13 eV at most). Cells of twice the size moved 14 barriers by 0.09 eV on average (3.0% of their size, and 0.39 eV at most), and 12 vacancies' formation energies by 0.07 eV on average (2.3% of their size, and 0.29 eV at most). VASP in our DFT code's place moved 7 barriers by 0.01 eV on average (0.3% of their size, and 0.02 eV at most), and 4 vacancies' formation energies by 0.01 eV on average (0.3% of their size, and 0.02 eV at most). The search can miss a lower path or form. Of 53 routes that a test searched again, twice as hard and with other potentials, 4 ended with a saddle or a resting form over 0.1 eV lower, and 2 with one that much higher, by up to 23% of the barrier. ", "host": {"name": "Ta₄N₅", "structure": "rock salt with ordered vacancies on a fifth of the metal sites", "space_group": "I4/m (87)", "r²SCAN lattice constants, Å": [6.864, 6.864, 4.267], "r²SCAN bulk modulus, GPa": 311, "supercell": "135 sites, at least 12.6 Å from their images", "formation energy, eV per atom": {"r²SCAN": -1.26, "PBEsol": -1.26, "RPBE": -0.89, "optB86b-vdW": -1.26}, "r²SCAN mean Bader charges, e": {"Ta": 2.19, "N": -1.75}, "r²SCAN chemical potentials, in eV from the pure elements'": {"Ta-rich": {"Ta": 0.0, "N": -2.27}, "N-rich (where Ta vacancies cost nothing)": {"Ta": -1.96, "N": -0.7}}}, "values": {"migration barrier, eV": {"r²SCAN": 4.74, "PBEsol": 5.46, "RPBE": 4.64, "optB86b-vdW": 5.16}, "solution energy, eV": {"r²SCAN": 0.09, "PBEsol": -0.29, "RPBE": 0.36, "optB86b-vdW": -0.3}, "highest saddle over the guest's own element, eV": {"r²SCAN": 4.83, "PBEsol": 5.17, "RPBE": 5.0, "optB86b-vdW": 4.87}, "directions": "That barrier is for travel along [0 0 1] or any equivalent.", "migration barrier in all three dimensions (an upper bound), eV": {"r²SCAN": 4.9, "PBEsol": 5.59, "RPBE": 4.8, "optB86b-vdW": 5.31}, "agreement": "r²SCAN, PBEsol, RPBE and optB86b-vdW put the migration barrier from 4.64 to 5.46 eV, a spread of 17% of r²SCAN's value."}, "rates": {"about": "Each is log₁₀ of a rate in s⁻¹, as ν exp(−E/kT) with that functional's energy. ν is 3.7 THz, the frequency in a sine-shaped well of the limiting hop's r²SCAN height, length and mass. That leaves out the entropy and the number of equivalent hops, which can add two or more decades, and an error of 0.1 eV is 0.75 decades at 400 °C.", "one interstitial's passages over the highest saddle": {"100 °C": {"r²SCAN": -51.4, "PBEsol": -61.2, "RPBE": -50.1, "optB86b-vdW": -57.1}, "400 °C": {"r²SCAN": -22.9, "PBEsol": -28.3, "RPBE": -22.2, "optB86b-vdW": -26.1}, "800 °C": {"r²SCAN": -9.7, "PBEsol": -13.1, "RPBE": -9.2, "optB86b-vdW": -11.7}}}, "the lowest form, in r²SCAN": {"form": "The guest lies off the sites, 2.13 Å from the nearest.", "guest's nearest atoms' distances, Å": {"N": [2.27, 2.27, 2.27, 2.27, 2.32, 2.32]}, "guest's Bader charge, e": 1.7, "guest's Bader volume, Å³": 11.0, "guest's moment, μB": 0.0, "relaxation volume, Å³": 12.5, "atoms around the guest (x y z from it, Å)": "N 0.66 2.17 0.00; N -2.17 0.66 0.00; N 2.17 -0.66 0.00; N -0.66 -2.17 0.00; N 0.00 0.00 -2.32; N 0.00 0.00 2.32; Ta -1.97 0.77 2.23; Ta 0.76 1.97 -2.23; Ta -0.77 -1.97 -2.23; Ta 1.97 -0.76 2.23; Ta 0.76 1.97 2.23; Ta 1.97 -0.77 -2.23; Ta -0.77 -1.97 2.23; Ta -1.97 0.77 -2.23; Ta 2.82 1.55 0.00; Ta -1.55 2.82 0.00; Ta 1.55 -2.82 0.00; Ta -2.82 -1.55 0.00"}, "the highest saddle, in r²SCAN": {"on a hop in which": "an atom of Ta moves 2.97 Å", "guest's nearest atoms' distances, Å": {"N": [2.17, 2.25, 2.25, 2.33, 2.33, 2.33]}, "guest's Bader charge, e": 1.87, "guest's Bader volume, Å³": 11.3, "guest's moment, μB": 0.0, "relaxation volume, Å³": 25.0, "atoms around the guest (x y z from it, Å)": "N 0.77 2.03 -0.15; N -2.14 0.63 -0.26; N 0.02 -0.39 2.22; N 2.16 -0.86 -0.14; N 0.13 -0.20 -2.32; N -0.64 -2.23 -0.18; Ta -1.21 2.71 -0.06; Ta 2.70 1.27 -0.18; Ta 2.15 -0.72 2.10; Ta -1.92 0.47 -2.38; Ta -2.73 -1.47 -0.39; Ta -0.36 -2.54 1.89; Ta 1.56 -2.87 -0.23; Ta -0.74 -2.20 -2.31; Ta 2.22 -0.74 -2.31"}, "path": {"about": "Energies here are r²SCAN's with the quicker settings, over form A, which is the lowest with the final ones. These hops can be repeated without end, and each round advances the guest by 2.13 Å along [0 0 1] on average.", "forms": {"A": {"energy, eV": 0.0, "form": "The guest lies off the sites, 2.13 Å from the nearest."}, "B": {"energy, eV": 0.17, "form": "The guest is on a site of Ta, 0.05 Å from its centre. An atom of Ta (3.1 Å from the guest) lies off the sites, 2.17 Å from an atom of N."}, "C": {"energy, eV": 1.14, "form": "The guest lies off the sites, 2.06 Å from the nearest. Empty or shared site: Ta (2.9 Å from the guest). An atom of Ta (5.1 Å from the guest) lies off the sites, 2.15 Å from an atom of N."}, "D": {"energy, eV": 3.31, "form": "The guest lies off the sites, 1.99 Å from the nearest. Empty or shared sites: Ta (2.8 Å from the guest), Ta (5.1 Å from the guest). An atom of Ta (3.6 Å from the guest) lies off the sites, 1.91 Å from an atom of N. An atom of Ta (5.1 Å from the guest) lies off the sites, 2.16 Å from an atom of N."}, "E": {"energy, eV": 1.56, "form": "The guest lies off the sites, 2.05 Å from the nearest. Empty or shared sites: Ta (2.9 Å from the guest), Ta (5.2 Å from the guest). An atom of Ta (4.2 Å from the guest) lies off the sites, 1.97 Å from an atom of N. An atom of Ta (5.0 Å from the guest) lies off the sites, 2.04 Å from an atom of N."}, "F": {"energy, eV": 1.02, "form": "The guest lies off the sites, 2.04 Å from the nearest. Empty or shared site: Ta (2.8 Å from the guest). An atom of Ta (4.2 Å from the guest) lies off the sites, 2.02 Å from an atom of N."}, "G": {"energy, eV": 0.19, "form": "The guest is on a site of Ta, 0.12 Å from its centre. An atom of Ta (3.2 Å from the guest) lies off the sites, 2.18 Å from an atom of N."}, "H": {"energy, eV": 1.28, "form": "The guest lies off the sites, 2.13 Å from the nearest. Empty or shared site: Ta (3.0 Å from the guest). An atom of Ta (5.1 Å from the guest) lies off the sites, 2.06 Å from an atom of N."}, "I": {"energy, eV": 3.99, "form": "The guest lies off the sites, 2.08 Å from the nearest. Empty or shared sites: Ta (2.9 Å from the guest), Ta (3.0 Å from the guest). An atom of Ta (3.4 Å from the guest) lies off the sites, 1.91 Å from an atom of N. An atom of Ta (5.2 Å from the guest) lies off the sites, 2.09 Å from an atom of N."}, "J": {"energy, eV": 2.2, "form": "The guest lies off the sites, 2.03 Å from the nearest. Empty or shared sites: Ta (2.8 Å from the guest), Ta (2.9 Å from the guest). An atom of Ta (4.9 Å from the guest) lies off the sites, 2.01 Å from an atom of N. An atom of Ta (5.0 Å from the guest) lies off the sites, 2.05 Å from an atom of N."}, "K": {"energy, eV": 1.51, "form": "The guest is on a site of Ta, 0.17 Å from its centre. Empty or shared site: Ta (2.8 Å from the guest). An atom of Ta (3.1 Å from the guest) lies off the sites, 2.16 Å from an atom of N. An atom of Ta (5.2 Å from the guest) lies off the sites, 2.14 Å from an atom of N."}}, "hops": [{"from": "B", "to": "C", "in which": "the guest moves 2.88 Å", "top, eV": 4.32}, {"from": "C", "to": "D", "in which": "an atom of Ta moves 1.71 Å", "top, eV": 3.63}, {"from": "D", "to": "E", "in which": "an atom of Ta moves 1.57 Å", "top, eV": 3.69}, {"from": "E", "to": "F", "in which": "an atom of Ta moves 2.74 Å", "top, eV": 4.11}, {"from": "F", "to": "G", "in which": "the guest moves 2.87 Å", "top, eV": null, "note": "Its top wasn't converged in DFT, but was judged to lie below the highest."}, {"from": "G", "to": "H", "in which": "the guest moves 2.95 Å", "top, eV": 4.82}, {"from": "H", "to": "I", "in which": "an atom of Ta moves 1.82 Å", "top, eV": null, "note": "Its top wasn't converged in DFT, but was judged to lie below the highest."}, {"from": "I", "to": "J", "in which": "an atom of Ta moves 1.61 Å", "top, eV": 4.6}, {"from": "J", "to": "K", "in which": "the guest moves 2.66 Å", "top, eV": null, "note": "Its top wasn't converged in DFT, but was judged to lie below the highest."}, {"from": "K", "to": "B", "in which": "an atom of Ta moves 2.97 Å", "top, eV": 4.78}]}, "run_times": ["r²SCAN relaxation of the perfect supercell, in our DFT code (135 atoms): 188 s on 16 vCPUs (AMD EPYC).", "r²SCAN single points at the full cutoff, on the fine mesh with a search for lower electronic states, and on the coarse mesh, in our DFT code (135 atoms): 647 s on 16 vCPUs (AMD EPYC).", "single points in PBEsol, RPBE, optB86b-vdW, in our DFT code (135 atoms): 196 s on 8 vCPUs (AMD EPYC).", "relaxations of a reference crystal or molecule in each functional, in our DFT code, 8 runs (1 to 9 atoms): 5 to 170 s each on 8 vCPUs (AMD EPYC).", "a search for forms and paths with the learned potential PET-MAD-S 1.6, which only proposes structures, 2 runs (136 atoms): 2,295 to 3,582 s each on 8 vCPUs (Intel Xeon).", "a stretch of the search for the lowest path, which is many r²SCAN relaxations and elastic bands, in our DFT code, 3 runs (136 atoms): 238 to 411 s each on one H100.", "a search for forms and paths with the learned potential PET-OMat-S 1.0, which only proposes structures (136 atoms): 1,504 s on 8 vCPUs (Intel Xeon).", "r²SCAN single points at the full cutoff, on the fine mesh with a search for lower electronic states, and on the coarse mesh, in our DFT code, 5 runs (136 atoms): 34 to 73 s each on one H100.", "single points in PBEsol, RPBE, optB86b-vdW, in our DFT code (136 atoms): 29 s on one H100."]}